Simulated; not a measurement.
{"subject": "Diffusion of N along the (21-31) twin boundary of Ru (hcp)", "series": ["Solutes and the host's own atoms diffusing along the (21-31) twin boundary of Ru (hcp), in which the moving element changes", "Diffusion of N along grain boundaries of Ru (hcp), in which the boundary changes", "Diffusion of N along the (21-31) twin boundary of metals, in which the host changes"], "method": "Plane-wave PAW r²SCAN, at a cutoff of 510 eV, with no spin–orbit coupling, zero-point energy, tunnelling or entropy. The periodic cell has 168 sites and one defect, 8.9 Å from its images. Its size is fixed, as are the atoms at its second boundary, 12.4 Å away. The perfect crystal's cell has 96 sites, and meshes that are about as dense. A learned potential proposed the defect's forms and the hops between them, some of several atoms at once, within about 4.5 Å of the boundary. An optimiser of ours then relaxed on r²SCAN's forces the forms that might be lowest, and the forms and saddles of the lowest routes, aiming at 0.03 eV/Å, on 4 k-points and with a Gaussian smearing of 0.25 eV. Those runs had no spin. Hops in which atoms pass from site to site in a ring round the cell were left out. Each relaxed hop was traced from end to end, in steps that move no atom by more than about 1 Å, so a short one may have no points but its ends and its top. No frequencies were calculated. Each energy is a single point on 25 k-points, with a search for lower electronic states, extrapolated from a smearing of 0.15 eV. There the program solves a few k-points and interpolates to the rest, and the search's trials take a coarser mesh. The other methods are such single points on r²SCAN's deciding structures, on 25 k-points, scaled to their own volume of Ru: PBEsol (480 eV, lengths × 0.9954) and RPBE (480 eV, lengths × 1.0116). Lengths, charges and moments are r²SCAN's. A route is a chain of hops that carries N on without end, at least partly along the named direction, and its migration barrier is its highest point over that defect's lowest form. Each activation energy counts from the lowest state in its own cell, so where the boundary binds the mover it can have a higher one than the crystal and still carry more. An activation energy adds the cost of forming that defect from the lowest state of N in the same cell, with the host's atoms taken from or given to the perfect crystal. N was made to travel only as an interstitial.", "known_errors": "In random cases without a gap, a second search, twice as hard and on another potential, changed the easiest direction's value by 0.03 eV on average (2% of the mean value), and by over 0.1 eV in 4 of 32, and the other direction's by 0.02 eV on average (1% of the mean value), and by over 0.1 eV in 3 of 32. In tests, mostly of metals' grain boundaries, a new search in a cell of about twice the area changed the easiest direction's value by 0.15 eV on average (8% of the mean value), and by over 0.1 eV in 7 of 12, and the other direction's by 0.13 eV on average (6% of the mean value), and by over 0.1 eV in 3 of 11. One ordered boundary or interface at 0 K isn't a real one, which is more disordered and has many routes.", "lab_check": "This sort missed its lab check, of activation energies in metals. Differences between guests in one metal were off by 0.41 eV, or 148% of their measured size. Differences between metals' self-diffusion were off by 0.50 eV, or 54% of their measured size. Most guests' measurements are of the triple product, which includes segregation, and were compared with the route's top over the guest in the perfect crystal. The median of three of our higher-energy boundaries stood for a polycrystal. Each was taken in its easiest direction, though a real polycrystal needs the harder ones too.", "clean_boundary": {"method": "r²SCAN", "crystal": "hcp", "disorientation_deg": 31.92, "energy_J_m2": 1.965, "excess_volume_A": 0.3, "work_of_separation_J_m2": 5.08, "roomiest_hole_radius_A": 2.09, "roomiest_hole_radius_in_the_bulk_A": 1.89, "repeat_in_coincidence_cells": 1, "found_by": "A search of 1,665 trials on interatomic potentials, ranked by the learned PET-MAD, varied the grains' slide, the boundary's number of atoms and its repeat, at the crystal's composition. r²SCAN relaxed the lowest candidates, and this is the lowest of those that ended soundly, or the simplest that ties with it."}, "in_the_perfect_crystal": [{"defect": "N on a site", "searched": {"PET-MAD": {"starts": 7, "forms": 3}, "r²SCAN": {"forms": 1}}, "forms": [{"form": "A", "N": {"neighbours_A": {"Ru": [1.98, 1.98, 1.98, 1.98, 2.05]}, "next_atom_beyond_those_A": 3.24, "Voronoi_volume_A3": 11.2, "from_the_nearest_Ru_site_A": 1.76, "Bader_charge_e": -1.04}, "over_the_lowest_form_eV": {"r²SCAN": 0.0}}], "lowest_form_over_the_lowest_state_of_N_here_eV": {"r²SCAN": 1.59, "PBEsol": 1.79, "RPBE": 1.47}}, {"defect": "N as an interstitial", "searched": {"PET-MAD": {"starts": 23, "forms": 2, "paths": 15}, "r²SCAN": {"forms": 2, "paths": 2, "further_tops_looked_at": 1}}, "forms": [{"form": "A", "N": {"neighbours_A": {"Ru": [2.01, 2.01, 2.01, 2.01, 2.01, 2.01]}, "next_atom_beyond_those_A": 3.35, "Voronoi_volume_A3": 8.1, "Bader_charge_e": -1.13}, "over_the_lowest_form_eV": {"r²SCAN": 0.0}}], "lowest_form_over_the_lowest_state_of_N_here_eV": {"r²SCAN": 0.0, "PBEsol": 0.0, "RPBE": 0.0}, "main_hops": [{"hop": 1, "between_forms": ["A", "A"], "atoms_that_move_A": [["N", 2.13]], "N_at_the_top": {"neighbours_A": {"Ru": [1.81, 1.82, 1.82]}, "next_atom_beyond_those_A": 2.66, "Voronoi_volume_A3": 9.3, "Bader_charge_e": -0.94}, "top_over_its_two_ends_eV": {"r²SCAN": [1.01, 1.01]}, "top_over_the_lowest_form_eV": {"r²SCAN": 1.01}}], "lowest_route_in_any_direction": {"hops_in_a_repeat": 2, "repeat_A": 4.26, "highest_hop": 1, "migration_barrier_eV": {"r²SCAN": 1.01, "PBEsol": 1.06, "RPBE": 0.88}}}], "at_the_boundary": [{"defect": "N on a site", "searched": {"PET-MAD": {"starts": 36, "forms": 23}, "r²SCAN": {"forms": 6}}, "forms": [{"form": "A", "N": {"height_A": 1.26, "neighbours_A": {"Ru": [1.91, 2.0, 2.04, 2.1]}, "next_atom_beyond_those_A": 2.57, "Voronoi_volume_A3": 11.6, "from_the_nearest_Ru_site_A": 1.06, "Bader_charge_e": -0.97}, "over_the_lowest_form_eV": {"r²SCAN": 0.0}}, {"form": "B", "N": {"height_A": 0.54, "neighbours_A": {"Ru": [2.0, 2.01, 2.04, 2.06]}, "next_atom_beyond_those_A": 2.58, "Voronoi_volume_A3": 12.1, "from_the_nearest_Ru_site_A": 1.72, "Bader_charge_e": -0.97}, "over_the_lowest_form_eV": {"r²SCAN": 0.09}}], "lowest_form_over_the_lowest_state_of_N_here_eV": {"r²SCAN": 0.9, "PBEsol": 1.0, "RPBE": 0.85}}, {"defect": "N as an interstitial", "searched": {"PET-MAD": {"starts": 134, "forms": 51, "paths": 243}, "r²SCAN": {"forms": 11, "paths": 13, "further_tops_looked_at": 1}}, "forms": [{"form": "A", "N": {"height_A": 0.16, "neighbours_A": {"Ru": [1.94, 1.94, 1.98, 1.99]}, "next_atom_beyond_those_A": 2.53, "Voronoi_volume_A3": 10.2, "Bader_charge_e": -1.0}, "over_the_lowest_form_eV": {"r²SCAN": 0.0}}, {"form": "B", "N": {"height_A": 0.31, "neighbours_A": {"Ru": [1.95, 2.0, 2.01, 2.03, 2.1]}, "next_atom_beyond_those_A": 2.8, "Voronoi_volume_A3": 10.2, "Bader_charge_e": -1.05}, "over_the_lowest_form_eV": {"r²SCAN": 0.15}}, {"form": "C", "N": {"height_A": 0.39, "neighbours_A": {"Ru": [1.97, 1.99, 1.99, 2.0]}, "next_atom_beyond_those_A": 2.49, "Voronoi_volume_A3": 10.1, "Bader_charge_e": -1.03}, "over_the_lowest_form_eV": {"r²SCAN": 0.2}}, {"form": "D", "N": {"height_A": 0.25, "neighbours_A": {"Ru": [2.03, 2.08, 2.1, 2.11, 2.15]}, "next_atom_beyond_those_A": 2.45, "Voronoi_volume_A3": 10.4, "Bader_charge_e": -1.03}, "over_the_lowest_form_eV": {"r²SCAN": 0.22}}, {"form": "E", "N": {"height_A": 0.23, "neighbours_A": {"Ru": [2.01, 2.05, 2.1, 2.14, 2.24, 2.48, 2.51]}, "next_atom_beyond_those_A": 2.82, "Voronoi_volume_A3": 10.1, "Bader_charge_e": -1.04}, "over_the_lowest_form_eV": {"r²SCAN": 0.36}}, {"form": "F", "N": {"height_A": 0.47, "neighbours_A": {"Ru": [1.98, 2.03, 2.08, 2.09, 2.24, 2.56]}, "next_atom_beyond_those_A": 2.96, "Voronoi_volume_A3": 10.7, "Bader_charge_e": -1.01}, "over_the_lowest_form_eV": {"r²SCAN": 0.39}}, {"form": "G", "N": {"height_A": 0.9, "neighbours_A": {"Ru": [1.9, 1.94, 2.0, 2.03, 2.03]}, "next_atom_beyond_those_A": 3.25, "Voronoi_volume_A3": 10.0, "Bader_charge_e": -1.06}, "over_the_lowest_form_eV": {"r²SCAN": 0.48}}, {"form": "H", "N": {"height_A": 0.35, "neighbours_A": {"Ru": [1.9, 1.97, 2.0, 2.01, 2.21]}, "next_atom_beyond_those_A": 2.78, "Voronoi_volume_A3": 9.7, "Bader_charge_e": -1.02}, "over_the_lowest_form_eV": {"r²SCAN": 0.51}}, {"form": "I", "N": {"height_A": 0.07, "neighbours_A": {"Ru": [1.9, 1.95, 1.96, 2.01, 2.03]}, "next_atom_beyond_those_A": 3.07, "Voronoi_volume_A3": 9.7, "Bader_charge_e": -1.05}, "over_the_lowest_form_eV": {"r²SCAN": 0.57}}], "lowest_form_over_the_lowest_state_of_N_here_eV": {"r²SCAN": 0.0, "PBEsol": 0.0, "RPBE": 0.0}, "main_hops": [{"hop": 1, "between_forms": ["A", "E"], "atoms_that_move_A": [["N", 0.94]], "N_at_the_top": {"height_A": 0.23, "neighbours_A": {"Ru": [1.97, 1.98, 2.02]}, "next_atom_beyond_those_A": 2.23, "Voronoi_volume_A3": 10.2, "Bader_charge_e": -1.02}, "top_over_its_two_ends_eV": {"r²SCAN": [0.42, 0.06]}, "top_over_the_lowest_form_eV": {"r²SCAN": 0.42}}, {"hop": 2, "between_forms": ["B", "C"], "atoms_that_move_A": [["N", 1.33]], "N_at_the_top": {"height_A": 0.09, "neighbours_A": {"Ru": [1.94, 1.94, 1.99, 2.01]}, "next_atom_beyond_those_A": 2.59, "Voronoi_volume_A3": 10.5, "Bader_charge_e": -1.01}, "top_over_its_two_ends_eV": {"r²SCAN": [0.37, 0.33]}, "top_over_the_lowest_form_eV": {"r²SCAN": 0.53}}, {"hop": 3, "between_forms": ["C", "D"], "atoms_that_move_A": [["N", 1.63]], "N_at_the_top": {"height_A": 0.44, "neighbours_A": {"Ru": [1.99, 2.06, 2.06, 2.24, 2.39, 2.49]}, "next_atom_beyond_those_A": 2.63, "Voronoi_volume_A3": 10.5, "Bader_charge_e": -1.02}, "top_over_its_two_ends_eV": {"r²SCAN": [0.36, 0.33]}, "top_over_the_lowest_form_eV": {"r²SCAN": 0.55}}, {"hop": 4, "between_forms": ["E", "F"], "atoms_that_move_A": [["N", 1.08]], "N_at_the_top": {"height_A": 0.21, "neighbours_A": {"Ru": [2.01, 2.04, 2.04, 2.05]}, "next_atom_beyond_those_A": 2.51, "Voronoi_volume_A3": 10.2, "Bader_charge_e": -1.02}, "top_over_its_two_ends_eV": {"r²SCAN": [0.2, 0.18]}, "top_over_the_lowest_form_eV": {"r²SCAN": 0.56}}, {"hop": 5, "between_forms": ["A", "G"], "atoms_that_move_A": [["N", 1.38]], "N_at_the_top": {"height_A": 0.59, "neighbours_A": {"Ru": [1.9, 1.91, 1.92]}, "next_atom_beyond_those_A": 2.31, "Voronoi_volume_A3": 10.2, "Bader_charge_e": -1.03}, "top_over_its_two_ends_eV": {"r²SCAN": [0.79, 0.31]}, "top_over_the_lowest_form_eV": {"r²SCAN": 0.79}}, {"hop": 6, "between_forms": ["H", "I"], "atoms_that_move_A": [["N", 1.57]], "N_at_the_top": {"height_A": 0.47, "neighbours_A": {"Ru": [1.86, 1.88, 2.03, 2.17, 2.31]}, "next_atom_beyond_those_A": 2.65, "Voronoi_volume_A3": 9.8, "Bader_charge_e": -1.03}, "top_over_its_two_ends_eV": {"r²SCAN": [0.53, 0.47]}, "top_over_the_lowest_form_eV": {"r²SCAN": 1.04}}, {"hop": 7, "between_forms": ["I", "D"], "atoms_that_move_A": [["N", 1.89]], "N_at_the_top": {"height_A": 0.44, "neighbours_A": {"Ru": [1.91, 1.93, 1.95, 2.1, 2.2, 2.47]}, "next_atom_beyond_those_A": 3.13, "Voronoi_volume_A3": 9.7, "Bader_charge_e": -1.06}, "top_over_its_two_ends_eV": {"r²SCAN": [0.73, 1.08]}, "top_over_the_lowest_form_eV": {"r²SCAN": 1.3}}, {"hop": 8, "between_forms": ["H", "G"], "atoms_that_move_A": [["N", 1.63]], "N_at_the_top": {"height_A": 0.73, "neighbours_A": {"Ru": [1.85, 1.88, 1.9]}, "next_atom_beyond_those_A": 2.38, "Voronoi_volume_A3": 10.1, "Bader_charge_e": -0.98}, "top_over_its_two_ends_eV": {"r²SCAN": [0.79, 0.83]}, "top_over_the_lowest_form_eV": {"r²SCAN": 1.31}}], "lowest_route_along_[-12-1-3]": {"hops_in_a_repeat": 6, "repeat_A": {"[-12-1-3]": 5.05, "normal to [-12-1-3]": 0.0}, "highest_hop": 4, "migration_barrier_eV": {"r²SCAN": 0.56, "PBEsol": 0.5, "RPBE": 0.55}}, "lowest_route_along_the_normal_to_[-12-1-3]": {"hops_in_a_repeat": 7, "repeat_A": {"[-12-1-3]": 1.43, "normal to [-12-1-3]": 6.17}, "highest_hop": 8, "migration_barrier_eV": {"r²SCAN": 1.31, "PBEsol": 1.37, "RPBE": 1.2}}}], "result": {"in the perfect crystal": {"carried_in_r²SCAN_by": "N as an interstitial", "activation_energy_eV": {"r²SCAN": 1.01, "PBEsol": 1.06, "RPBE": 0.88}}, "along [-12-1-3]": {"carried_in_r²SCAN_by": "N as an interstitial", "activation_energy_eV": {"r²SCAN": 0.56, "PBEsol": 0.5, "RPBE": 0.55}}, "along the normal to [-12-1-3]": {"carried_in_r²SCAN_by": "N as an interstitial", "activation_energy_eV": {"r²SCAN": 1.31, "PBEsol": 1.37, "RPBE": 1.2}}, "segregation_energy_eV_negative_if_bound": {"r²SCAN": -1.7, "PBEsol": -1.74, "RPBE": -1.58}, "easiest_top_over_the_lowest_state_in_the_perfect_crystal_eV": {"r²SCAN": -1.13, "PBEsol": -1.25, "RPBE": -1.03}, "easiest_direction_less_the_perfect_crystal_eV": {"r²SCAN": -0.44, "PBEsol": -0.57, "RPBE": -0.33}, "agreement": "The methods agree on the sign. In r²SCAN, PBEsol and RPBE the activation energy is lower along the boundary. They span 0.24 eV, or 42% of the largest.", "with_the_segregation_energy_counted": {"about": "That difference plus the segregation energy is the change in the activation energy of the flux of N, while it's dilute and in equilibrium with the perfect crystal. A strongly bound one soon fills its sites, and then gains less.", "easiest_direction_less_the_perfect_crystal_eV": {"r²SCAN": -2.14, "PBEsol": -2.31, "RPBE": -1.91}, "agreement": "The methods agree on the sign. In r²SCAN, PBEsol and RPBE that flux has a lower activation energy along the boundary. They span 0.40 eV, or 17% of the largest."}, "log10_rates": {"about": "The common logarithm of (kT/h) exp(−E/kT), per second, with that activation energy as E. The prefactor is assumed, and entropies and correlation are left out, so it may be off by a few powers of ten.", "at_100_C": {"easiest direction": {"r²SCAN": 5.3, "PBEsol": 6.1, "RPBE": 5.5, "spread": 0.8}, "perfect crystal": {"r²SCAN": -0.8, "PBEsol": -1.4, "RPBE": 1.0, "spread": 2.4}}, "at_400_C": {"easiest direction": {"r²SCAN": 9.0, "PBEsol": 9.4, "RPBE": 9.0, "spread": 0.4}, "perfect crystal": {"r²SCAN": 5.6, "PBEsol": 5.2, "RPBE": 6.6, "spread": 1.4}}}}, "structures": {"of": "N as an interstitial, at the boundary, relaxed in r²SCAN", "cell_A": [[8.6692, 6.1701, 0.0], [-6.474, 6.1701, 0.0], [0.0, 0.0, 24.8674]], "boundary_at_z_A": 12.43, "symbols": "Ru Ru Ru Ru Ru Ru Ru Ru Ru Ru Ru Ru Ru Ru Ru Ru Ru Ru Ru Ru Ru Ru Ru Ru Ru Ru Ru Ru Ru Ru Ru Ru Ru Ru Ru Ru Ru Ru Ru Ru Ru Ru Ru Ru Ru Ru Ru Ru Ru Ru Ru Ru Ru Ru Ru Ru Ru Ru Ru Ru Ru Ru Ru Ru Ru Ru Ru Ru Ru Ru Ru Ru Ru Ru Ru Ru Ru Ru Ru Ru Ru Ru Ru Ru Ru Ru Ru Ru Ru Ru Ru Ru Ru Ru Ru Ru Ru Ru Ru Ru Ru Ru Ru Ru Ru Ru Ru Ru Ru Ru Ru Ru Ru Ru Ru Ru Ru Ru Ru Ru Ru Ru Ru Ru Ru Ru Ru Ru Ru Ru Ru Ru Ru Ru Ru Ru Ru Ru Ru Ru Ru Ru Ru Ru Ru Ru Ru Ru Ru Ru Ru Ru Ru Ru Ru Ru Ru Ru Ru Ru Ru Ru Ru Ru Ru Ru Ru Ru N", "lowest_form_A": [[4.06, 0.1, 0.57], [3.13, 2.56, 0.91], [-0.53, 4.72, 1.59], [0.55, 2.3, 1.69], [1.62, 5.29, 23.46], [2.69, 2.96, 23.52], [0.23, 3.25, 24.3], [1.37, 0.72, 24.65], [2.63, 6.27, 0.57], [1.7, 8.73, 0.91], [-1.96, 10.88, 1.59], [-0.88, 8.47, 1.69], [0.19, 11.46, 23.46], [1.26, 9.12, 23.52], [-1.19, 9.42, 24.3], [-0.06, 6.89, 24.65], [7.68, 6.27, 0.57], [6.75, 8.73, 0.91], [3.09, 10.88, 1.59], [4.17, 8.47, 1.69], [5.24, 11.46, 23.46], [6.31, 9.12, 23.52], [3.86, 9.42, 24.3], [4.99, 6.89, 24.65], [2.03, 4.41, 2.4], [2.36, 0.62, 2.51], [4.88, 0.36, 3.26], [3.8, 2.76, 3.47], [1.27, 2.47, 4.16], [0.18, 4.87, 4.24], [2.7, 4.58, 4.98], [3.06, 0.81, 5.13], [0.54, 0.52, 5.85], [-0.54, 2.94, 6.01], [1.99, 2.63, 6.72], [0.91, 5.05, 6.88], [3.43, 4.76, 7.61], [3.8, 0.99, 7.75], [1.27, 0.69, 8.47], [0.18, 3.11, 8.59], [2.73, 2.82, 9.27], [1.59, 5.2, 9.48], [-0.93, 4.92, 10.24], [4.5, 1.13, 10.33], [1.99, 0.9, 11.02], [0.93, 3.24, 11.07], [3.39, 2.92, 11.87], [2.2, 5.34, 12.23], [-0.41, 6.05, 13.02], [0.52, 3.56, 13.37], [4.17, 1.43, 14.06], [3.11, 3.84, 14.14], [1.6, 1.74, 14.85], [1.26, 5.51, 14.98], [-1.26, 5.8, 15.72], [-0.17, 3.41, 15.93], [2.36, 3.7, 16.61], [3.45, 1.3, 16.71], [0.92, 1.59, 17.44], [0.57, 5.36, 17.59], [3.09, 5.65, 18.31], [4.16, 3.23, 18.47], [1.63, 3.54, 19.18], [2.71, 1.13, 19.33], [0.19, 1.41, 20.08], [-0.18, 5.19, 20.21], [2.35, 5.48, 20.92], [3.44, 3.07, 21.04], [0.88, 3.37, 21.72], [2.02, 0.99, 21.98], [4.55, 1.27, 22.71], [-0.89, 5.06, 22.8], [0.6, 10.58, 2.4], [0.93, 6.79, 2.51], [3.46, 6.53, 3.25], [2.38, 8.93, 3.47], [-0.15, 8.64, 4.15], [-1.25, 11.04, 4.25], [1.28, 10.75, 4.99], [1.64, 6.98, 5.12], [-0.89, 6.69, 5.85], [-1.96, 9.11, 6.01], [0.56, 8.8, 6.72], [-0.52, 11.22, 6.87], [2.01, 10.93, 7.62], [2.37, 7.16, 7.73], [-0.16, 6.87, 8.46], [-1.25, 9.28, 8.58], [1.3, 8.98, 9.27], [0.17, 11.37, 9.51], [-2.34, 11.07, 10.22], [3.1, 7.36, 10.33], [0.52, 7.07, 11.03], [-0.52, 9.42, 11.06], [1.92, 9.15, 11.87], [0.79, 11.64, 12.22], [-1.79, 12.1, 13.04], [-0.86, 9.68, 13.36], [2.72, 7.67, 14.04], [1.67, 10.06, 14.14], [0.2, 7.9, 14.88], [-0.14, 11.69, 14.99], [-2.68, 11.97, 15.71], [-1.59, 9.57, 15.94], [0.94, 9.87, 16.62], [2.02, 7.46, 16.75], [-0.5, 7.76, 17.46], [-0.86, 11.53, 17.59], [1.66, 11.82, 18.31], [2.74, 9.4, 18.47], [0.21, 9.72, 19.18], [1.29, 7.3, 19.34], [-1.24, 7.58, 20.08], [-1.61, 11.36, 20.21], [0.92, 11.66, 20.92], [2.01, 9.24, 21.04], [-0.54, 9.54, 21.73], [0.59, 7.16, 21.98], [3.12, 7.44, 22.71], [-2.31, 11.23, 22.8], [5.65, 10.58, 2.4], [5.98, 6.79, 2.51], [8.51, 6.53, 3.26], [7.42, 8.93, 3.47], [4.89, 8.64, 4.16], [3.8, 11.04, 4.25], [6.32, 10.75, 4.99], [6.69, 6.98, 5.13], [4.16, 6.69, 5.85], [3.09, 9.11, 6.01], [5.61, 8.8, 6.73], [4.53, 11.22, 6.87], [7.05, 10.94, 7.62], [7.43, 7.15, 7.75], [4.89, 6.86, 8.46], [3.8, 9.26, 8.6], [6.36, 8.99, 9.27], [5.22, 11.37, 9.52], [2.69, 11.09, 10.25], [8.11, 7.29, 10.35], [5.64, 7.09, 11.02], [4.57, 9.45, 11.09], [7.03, 9.11, 11.86], [5.89, 11.65, 12.22], [3.18, 12.24, 13.01], [4.14, 9.81, 13.36], [7.78, 7.61, 14.04], [6.71, 10.04, 14.12], [5.25, 7.92, 14.86], [4.9, 11.71, 14.96], [2.37, 11.97, 15.72], [3.45, 9.57, 15.92], [5.97, 9.86, 16.6], [7.07, 7.47, 16.71], [4.55, 7.76, 17.44], [4.19, 11.53, 17.59], [6.71, 11.82, 18.31], [7.78, 9.4, 18.47], [5.26, 9.72, 19.18], [6.34, 7.3, 19.33], [3.81, 7.58, 20.08], [3.44, 11.36, 20.21], [5.97, 11.66, 20.92], [7.06, 9.24, 21.04], [4.51, 9.54, 21.72], [5.64, 7.16, 21.98], [8.17, 7.44, 22.7], [2.74, 11.23, 22.8], [3.2, 7.01, 12.27]], "top_of_the_easiest_route_A": [[4.06, 0.1, 0.57], [3.13, 2.56, 0.91], [-0.53, 4.72, 1.59], [0.55, 2.3, 1.69], [1.62, 5.29, 23.46], [2.69, 2.96, 23.52], [0.23, 3.25, 24.3], [1.37, 0.72, 24.65], [2.63, 6.27, 0.57], [1.7, 8.73, 0.91], [-1.96, 10.88, 1.59], [-0.88, 8.47, 1.69], [0.19, 11.46, 23.46], [1.26, 9.12, 23.52], [-1.19, 9.42, 24.3], [-0.06, 6.89, 24.65], [7.68, 6.27, 0.57], [6.75, 8.73, 0.91], [3.09, 10.88, 1.59], [4.17, 8.47, 1.69], [5.24, 11.46, 23.46], [6.31, 9.12, 23.52], [3.86, 9.42, 24.3], [4.99, 6.89, 24.65], [2.03, 4.41, 2.4], [2.36, 0.62, 2.51], [4.89, 0.36, 3.26], [3.81, 2.75, 3.47], [1.28, 2.46, 4.16], [0.19, 4.86, 4.25], [2.72, 4.57, 4.99], [3.07, 0.8, 5.13], [0.55, 0.5, 5.85], [-0.52, 2.92, 6.02], [2.01, 2.61, 6.73], [0.93, 5.03, 6.87], [3.46, 4.74, 7.62], [3.82, 0.97, 7.75], [1.29, 0.67, 8.47], [0.2, 3.09, 8.59], [2.75, 2.79, 9.28], [1.62, 5.16, 9.5], [-0.91, 4.88, 10.26], [4.5, 1.09, 10.3], [2.01, 0.87, 11.03], [0.95, 3.21, 11.09], [3.39, 2.95, 11.85], [2.27, 5.46, 12.19], [-0.44, 6.1, 13.05], [0.52, 3.58, 13.34], [4.09, 1.45, 14.05], [3.03, 3.91, 14.14], [1.58, 1.77, 14.85], [1.25, 5.55, 14.98], [-1.28, 5.82, 15.72], [-0.18, 3.42, 15.92], [2.33, 3.72, 16.62], [3.43, 1.32, 16.71], [0.91, 1.61, 17.44], [0.54, 5.38, 17.59], [3.07, 5.67, 18.3], [4.15, 3.25, 18.48], [1.62, 3.56, 19.18], [2.7, 1.14, 19.33], [0.18, 1.42, 20.08], [-0.2, 5.2, 20.2], [2.34, 5.5, 20.92], [3.42, 3.08, 21.04], [0.88, 3.38, 21.72], [2.01, 0.99, 21.97], [4.55, 1.28, 22.7], [-0.89, 5.06, 22.8], [0.61, 10.58, 2.4], [0.93, 6.79, 2.51], [3.46, 6.53, 3.26], [2.38, 8.92, 3.47], [-0.14, 8.63, 4.16], [-1.24, 11.03, 4.25], [1.29, 10.74, 4.99], [1.65, 6.97, 5.13], [-0.88, 6.67, 5.85], [-1.95, 9.09, 6.01], [0.58, 8.78, 6.73], [-0.5, 11.2, 6.88], [2.03, 10.91, 7.62], [2.4, 7.14, 7.75], [-0.13, 6.84, 8.45], [-1.22, 9.26, 8.6], [1.33, 8.97, 9.28], [0.2, 11.35, 9.51], [-2.33, 11.06, 10.26], [3.12, 7.27, 10.32], [0.64, 7.01, 10.96], [-0.48, 9.28, 11.08], [2.02, 9.07, 11.84], [0.8, 11.58, 12.2], [-1.86, 12.28, 13.0], [-0.97, 9.89, 13.44], [2.73, 7.64, 14.05], [1.64, 10.04, 14.12], [0.17, 7.94, 14.88], [-0.16, 11.75, 14.97], [-2.71, 12.0, 15.72], [-1.63, 9.6, 15.94], [0.91, 9.89, 16.6], [2.0, 7.49, 16.71], [-0.52, 7.78, 17.45], [-0.88, 11.55, 17.58], [1.65, 11.84, 18.3], [2.72, 9.42, 18.46], [0.19, 9.73, 19.18], [1.27, 7.31, 19.33], [-1.25, 7.59, 20.08], [-1.62, 11.38, 20.2], [0.91, 11.67, 20.92], [2.0, 9.25, 21.04], [-0.55, 9.54, 21.72], [0.59, 7.16, 21.97], [3.12, 7.45, 22.7], [-2.32, 11.23, 22.8], [5.66, 10.58, 2.4], [5.98, 6.79, 2.51], [8.51, 6.53, 3.26], [7.43, 8.92, 3.48], [4.9, 8.62, 4.16], [3.81, 11.03, 4.25], [6.34, 10.74, 4.99], [6.7, 6.97, 5.13], [4.17, 6.67, 5.85], [3.1, 9.1, 6.02], [5.63, 8.78, 6.73], [4.55, 11.2, 6.87], [7.08, 10.91, 7.62], [7.44, 7.13, 7.76], [4.92, 6.84, 8.46], [3.83, 9.26, 8.59], [6.37, 8.96, 9.28], [5.24, 11.34, 9.52], [2.69, 11.06, 10.26], [8.15, 7.28, 10.36], [5.64, 7.05, 11.01], [4.57, 9.38, 11.08], [7.01, 9.08, 11.86], [5.87, 11.59, 12.18], [3.16, 12.24, 13.0], [4.11, 9.79, 13.35], [7.76, 7.64, 14.04], [6.71, 10.06, 14.12], [5.2, 7.95, 14.85], [4.88, 11.73, 14.96], [2.35, 11.99, 15.7], [3.43, 9.59, 15.91], [5.96, 9.89, 16.59], [7.06, 7.49, 16.71], [4.53, 7.78, 17.44], [4.17, 11.55, 17.58], [6.69, 11.84, 18.3], [7.77, 9.42, 18.46], [5.24, 9.73, 19.17], [6.32, 7.31, 19.33], [3.8, 7.6, 20.07], [3.43, 11.37, 20.2], [5.96, 11.66, 20.92], [7.05, 9.25, 21.04], [4.5, 9.54, 21.72], [5.63, 7.16, 21.97], [8.17, 7.45, 22.7], [2.73, 11.23, 22.8], [5.52, 1.87, 12.64]]}, "run_times": ["search for forms and paths on the learned potential PET-MAD, 17 runs (96 to 169 atoms): 1 to 1,260 s each on 8 vCPUs (AMD EPYC, AMD EPYC 9755).", "search for forms and paths on the learned potential PET-MAD, 2 runs (168 to 169 atoms): 26 to 2,752 s each on 16 vCPUs (AMD EPYC, AMD EPYC 9755).", "r²SCAN relaxations of forms, paths and saddles in the DFT code, 28 runs (168 to 169 atoms): 163 to 2,808 s each on 16 vCPUs (AMD EPYC, Intel Xeon).", "force constants on the learned potential PET-MAD, from which DFT's optimiser starts, 2 runs (168 atoms): 60 to 78 s each on 8 vCPUs (AMD EPYC 9755).", "r²SCAN relaxations of forms, paths and saddles in the DFT code, 2 runs (168 atoms): 19 to 23 s each on one H100.", "r²SCAN single point, with a search for lower electronic states, in the DFT code, 3 runs (168 atoms): 65 to 73 s each on one H100.", "PBEsol stresses of the perfect crystal, for its lattice, in the DFT code (2 atoms): 13 s on 16 vCPUs (AMD EPYC).", "PBEsol single point, with a search for lower electronic states, in the DFT code, 8 runs (168 to 169 atoms): 32 to 41 s each on one H100.", "RPBE stresses of the perfect crystal, for its lattice, in the DFT code (2 atoms): 13 s on 16 vCPUs (AMD EPYC).", "RPBE single point, with a search for lower electronic states, in the DFT code, 8 runs (168 to 169 atoms): 30 to 39 s each on one H100.", "r²SCAN single point, with a search for lower electronic states, in the DFT code, 17 runs (169 atoms): 1,477 to 6,366 s each on 16 vCPUs (AMD EPYC, Intel Xeon).", "r²SCAN relaxations of forms, paths and saddles in the DFT code, 5 runs (96 to 97 atoms): 153 to 1,008 s each on 8 vCPUs (AMD EPYC).", "r²SCAN single point, with a search for lower electronic states, in the DFT code, 4 runs (96 to 97 atoms): 584 to 807 s each on 8 vCPUs (AMD EPYC).", "PBEsol single point, with a search for lower electronic states, in the DFT code, 4 runs (96 to 97 atoms): 351 to 420 s each on 8 vCPUs (AMD EPYC).", "RPBE single point, with a search for lower electronic states, in the DFT code, 4 runs (96 to 97 atoms): 338 to 365 s each on 8 vCPUs (AMD EPYC)."]}